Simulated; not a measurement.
{"reaction": "TiBr2Cl2 + HCl → TiBrCl3 + HBr", "what": "Protolysis in the gas: the Cl of HCl takes the place of Br on Ti, and that leaves with its H.", "about": "One reaction of two uncharged molecules in the gas. The first is a precursor for atomic layer or chemical vapour deposition, a fragment of one or the product of its earlier exchanges, and the other a co-reactant, etchant, by-product or radical that it may meet. Such reactions run where doses overlap, and are only analogues of those on a surface. The reaction was listed by rule, so the same pair may react faster in another way, and its molecules may never have been made. Each is taken as a monomer, though some, such as BH3 and many of Al's, dimerise. Formulas show which atoms are joined, and no multiple bonds.", "method": {"program": "PySCF 2.15.1, in Gaussian basis sets with density fitting. Elements beyond Kr have scalar-relativistic core potentials, and lighter ones no relativity.", "search": "The learned potential OrbMol-v2 searched each molecule's shapes, conformers and spins. It sought the path from random guesses with the bonds half made, and by drawing the free molecules together, and followed each saddle down on both sides. Isomers of one complex are taken to interconvert freely.", "structures": "The lowest few forms of each molecule and the lowest path's saddles were relaxed in ωB97X-D3(BJ), in def2-TZVP with def2-SVP on C and H. So were that path's intermediates, and the reactants' complex and the deepest one where the potential binds them by over 34 kJ/mol, in one whole spin. That functional also gave the harmonic vibrations (by finite differences), the dipoles, the Mayer bond orders and the Hirshfeld charges, whose free atoms are spherical, spin-restricted Hartree–Fock ones.", "energies": "Single points on those structures in def2-TZVPD, with no counterpoise correction. ωB97M-V is the main method, and each molecule has the spin that is lowest in it. Open shells are unrestricted, and so is a singlet saddle, pair's complex or molecule with a partly filled d shell, where ωB97X-D3(BJ) finds that lower. Those states were tested for stability only in that functional, from which the others start. The d⁰ molecules of Cr, Ru and Os were tested too, unless a doubt says otherwise, but are taken as open shells only where all four functionals prefer that by 8 kJ/mol or more, since exact exchange favours it. Other singlet molecules are restricted and untested. r²SCAN has no exact exchange, and usually puts barriers too low. Spin–orbit coupling is left out, but for the levels of free O, OH and halogen atoms, which are from separate first-order PBE0 runs in our DFT code.", "CCSD(T)": "On restricted Hartree–Fock orbitals with a frozen core, in def2-TZVPP, plus MP2's change on going to def2-QZVPP. It isn't extrapolated to a complete basis. Transition metals' outer s and p shells, and the d shells of Ga to Br and In to I, are correlated in these valence bases with no counterpoise correction, which overbinds their saddles and complexes (by up to 26 kJ/mol, or 39%, in a few tests in MP2).", "thermal_terms": "Ideal gases at 1 bar, of rigid rotors with unscaled harmonic vibrations, each in one conformer. The entropy of modes under about 100 cm⁻¹ is damped by Grimme's formula. All the methods share these terms.", "rates": "Transition-state theory from the free reactants over each saddle, with Eckart's tunnelling. That is in series with their meeting, as hard spheres 5 Å across, and with the products' parting, by detailed balance with such a meeting (or for a single product, with its falling apart at kT/h). They're forward rates, in the limit of high pressure, with any complex in a steady state. An error of 10 kJ/mol changes one eightfold at 300 °C. The shared entropies' error can be tenfold too, and isn't in the spread."}, "known_errors": ["Against measurements on small molecules, ωB97M-V missed three of our five marks. Its reaction enthalpies are off by 7 kJ/mol on average (8%) in 27 cases with no transition metal, which passed, and by 20 (24%) in 14 with one, which missed. Its 16 rates of abstraction are off threefold on average, which passed. Its 12 other rates are off twentyfold, and their changes between like cases by 106%, which missed. The worst are its only two of transition metals: Ti(NMe2)4 with NH3 is ten million times too slow, for no known reason, and Fe(CO)4 with H2, which changes spin, 20,000 times too fast. Its 20 activation energies are off by 7 kJ/mol (42%), which missed. In that order CCSD(T), which lacks that Ti case, is off by 6%, 16%, elevenfold, eightfold and 21%. Four more cases have no calculated rate. Nearly all the rates are of silanes and germanes, and none is of Mo, W, Ru, Rh or Ir, nor of an exchange between centres, a silylation, an addition to an oxo or a transfer of O.", "In 47 random cases with a rate, most of them small, a separate search from other random starts gave one over ten times higher in 1 (2%), by 300,000 times, and over ten times lower in 2.", "DFT refines only the potential's lowest saddle for a stage, unless that fails. "], "molecules": {"TiBr2Cl2": {"spin": "singlet", "reacting_bonds": ["Ti–Br 2.30 Å, order 1.22"], "dipole_D": 0.2, "symmetry_number": 2}, "HCl": {"spin": "singlet", "reacting_bonds": ["H–Cl 1.28 Å, order 0.99"], "dipole_D": 1.26, "symmetry_number": 1}, "TiBrCl3": {"spin": "singlet", "reacting_bonds": ["Ti–Cl 2.15 Å, order 1.21"], "dipole_D": 0.17, "symmetry_number": 3}, "HBr": {"spin": "singlet", "reacting_bonds": ["H–Br 1.42 Å, order 0.99"], "dipole_D": 0.95, "symmetry_number": 1}}, "reaction_enthalpy_at_298_K_kJ_mol": {"ωB97M-V": -1.3, "PW6B95-D3(BJ)": 1.4, "PBE0-D3(BJ)": 1.3, "r²SCAN-D4": -0.1, "CCSD(T)": 3.5, "range": "4.8 kJ/mol, of values near zero", "signs": "too near zero to tell"}, "of_which_zero_point_kJ_mol": -0.7, "reaction_entropy_at_298_K_J_mol_K": -0.9, "ωB97M-V_reaction_free_energy_at_1_bar_kJ_mol": {"100 °C": -1.1, "200 °C": -1.3, "300 °C": -1.5, "400 °C": -1.7}, "paths": [{"whole_spin": "singlet", "tries": 192, "path": "The lowest found. A lower one may exist.", "stages": [{"saddle_between": "the reactants' complex and the products' complex, by descents in DFT", "imaginary_mode_cm-1": "475i", "enthalpy_over_the_free_reactants_at_298_K_kJ_mol": {"ωB97M-V": 59.2, "PW6B95-D3(BJ)": 51.8, "PBE0-D3(BJ)": 42.3, "r²SCAN-D4": 38.8, "CCSD(T)": 60.3, "range": "21.5 kJ/mol, 43% of their mean size", "signs": "agree"}, "of_which_zero_point_kJ_mol": -3.8, "entropy_at_298_K_J_mol_K": -138.1, "parting": ["Ti–Br 2.64 Å, order 0.65", "H–Cl 1.54 Å, order 0.46"], "forming": ["Ti–Cl 2.43 Å, order 0.68", "H–Br 1.69 Å, order 0.45"], "charge_on_the_first_reactants_atoms_e": -0.04, "structure_Å": "Ti 0.00 0.00 0.00; Br -0.97 1.96 1.48; Br 0.84 -2.10 -0.56; Cl 1.34 1.29 -1.07; Cl -1.89 -0.12 -1.04; Cl 0.62 -0.56 2.28; H -0.13 0.78 2.35"}]}], "rates": {"°C": [100, 200, 300, 400], "log10_rate_constant_cm3_per_molecule_and_s": {"ωB97M-V": [-21.8, -19.9, -18.6, -17.7], "PW6B95-D3(BJ)": [-20.8, -19.1, -18.0, -17.1], "PBE0-D3(BJ)": [-19.5, -18.1, -17.1, -16.4], "r²SCAN-D4": [-19.0, -17.7, -16.8, -16.1], "CCSD(T)": [-22.0, -20.0, -18.7, -17.8], "range": [3.0, 2.3, 1.9, 1.7]}, "ωB97M-V_log10_chance_per_collision": [-12.4, -10.6, -9.3, -8.4], "ωB97M-V_limited_at_300_°C_by": "a saddle", "ωB97M-V_tunnelling_factor_at_the_highest_saddle": [1.2, 1.1, 1.1, 1.0]}, "run_times": ["search over shapes, conformers and spins, with the learned potential OrbMol-v2, 4 runs (2 to 5 atoms): 10 to 28 s each on 4 vCPUs (AMD EPYC).", "ωB97X-D3(BJ) relaxations and vibrations, and single points in four functionals, in PySCF, 2 runs (5 atoms): 191 to 245 s each on 8 vCPUs (AMD EPYC).", "ωB97X-D3(BJ) relaxations and vibrations, and single points in four functionals, in PySCF, 2 runs (2 atoms): 8 to 10 s each on 4 vCPUs (AMD EPYC).", "search for a reaction's path, with the learned potential OrbMol-v2, 2 runs (7 atoms): 170 to 203 s each on 16 vCPUs (AMD EPYC).", "ωB97X-D3(BJ) saddle search and vibrations, and single points in four functionals, in PySCF (7 atoms): 2,562 s on 8 vCPUs (Intel Xeon).", "CCSD(T) in a triple-zeta basis, and MP2 in that and a quadruple-zeta one, in PySCF, 2 runs (5 to 7 atoms): 563 to 1,184 s each on 16 vCPUs (AMD EPYC).", "CCSD(T) in a triple-zeta basis, and MP2 in that and a quadruple-zeta one, in PySCF, 2 runs (2 atoms): 4 to 6 s each on 4 vCPUs (AMD EPYC).", "CCSD(T) in a triple-zeta basis, and MP2 in that and a quadruple-zeta one, in PySCF (5 atoms): 705 s on 8 vCPUs (AMD EPYC)."]}